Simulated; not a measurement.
{"material": "F-43m GaSb(100) on Cmcm BaZnOS(010)", "family": "junctions of semiconductors and insulators", "design": {"substrate": "BaZnOS", "film": "GaSb", "fit": 1}, "method": "One abrupt interface between two stoichiometric slabs in vacuum, at 0 K, with the film strained to the substrate. Indices are on the axes of each space group's standard setting. Each crystal was relaxed beforehand in r²SCAN+rVV10 in VASP. The learned potential PET-MAD ranked its faces and endings, and with D3 chose the arrangement, and but for magnetic metals and some other magnets set the film's thinning and inner displacements and each slab's far face, which DFT holds as they are. r²SCAN+rVV10 in our DFT code (PAW, 480 eV, dipole correction) relaxed up to 6 Å on each side of the interface, and the same atoms of each slab alone, for up to three pairs of endings. The values are those of the pair with the highest work of separation less the cost of its two cuts, which is the potential's less what the bare slabs gain in DFT. Band edges are those of the unstrained bulk crystals in HSE06, plus any spin–orbit shift from r²SCAN in VASP, lined up by the atoms' potentials in each slab's middle, and followed to the interface along any field there.", "check_against_measurements": {"summary": "The valence offsets were compared with published measurements on 103 pairs, whatever face was measured, and the conduction offsets on 40, many of them derived from measured gaps. They were 0.91 and 0.93 eV off (root mean square). Half of the valence offsets were within 0.38 eV, but 19 missed by over 1 eV, and the worst by 3.9 eV. Sorted afterwards, those with a face that is said to be made neutral by a partly filled plane, or with a warning of a field, did no better than predicting no change, and those with a gap of over 6 eV were about 1.2 eV off. The work and the dipole are unchecked. About a fifth of the library was added after this comparison: most of its magnets, ordered alloys and semimetals, every crystal of over 24 atoms, and those with Pr, Nd or a noble gas.", "properties": {"valence offset": {"bar": "missed, with a mean error in a change of 0.92 eV, against a bar of 0.35 and 1.76 for predicting no change", "least_change_taken_as_resolved": "0.95 eV"}, "conduction offset": {"bar": "missed, with a mean error in a change of 0.70 eV, against a bar of 0.35 and 1.42 for predicting no change", "least_change_taken_as_resolved": "0.95 eV"}}}, "known_limit": "Our DFT code often warns that a k-mesh, which is shifted off Γ, lacks the crystal's symmetry. For 107 bulk crystals with that warning, the HSE06 gaps were within 0.1 eV of VASP's. Its effect on the slabs is untested.", "warnings": ["Nothing tests how far the two crystals would react in time, or whether this interface could be grown. Other faces, endings or oxygen contents can give very different values."], "caution": "Some of these results are doubtful; see the notes after them.", "substrate": {"formula": "BaZnOS", "space_group": "Cmcm", "lattice_lengths_A": [3.932, 12.838, 6.094], "face": "(010)", "cells_in_the_ending": 1, "outer_planes_before_relaxing": "S, BaZn at 1.2 Å, O₂ at 2.5 Å", "on_the_relaxed_bare_face": "each element's outermost atom lies at a depth of 0.0 Å for S, 1.2 Å for Zn, 1.2 Å for Ba and 2.5 Å for O", "hse06_gap_eV": 3.38, "r2scan_rvv10_gap_without_spin_orbit_coupling_eV": 2.62, "spin_orbit_coupling_included": true, "bare_ionisation_energy_eV": 6.26, "bare_electron_affinity_eV": 2.88}, "film": {"formula": "GaSb", "space_group": "F-43m", "lattice_lengths_A": [6.11, 6.11, 6.11], "face": "(100)", "cells_in_the_ending": 2, "outer_planes_before_relaxing": "Ga, Sb₂ at 1.5 Å", "on_the_relaxed_bare_face": "each element's outermost atom lies at a depth of 0.0 Å for Ga and 0.1 Å for Sb", "note": "The lattice lengths are the unstrained crystal's, and the bare levels the strained film's.", "hse06_gap_eV": 0.61, "r2scan_rvv10_gap_without_spin_orbit_coupling_eV": 0.49, "spin_orbit_coupling_included": true, "bare_ionisation_energy_eV": 4.27, "bare_electron_affinity_eV": 3.65}, "fit": "4 cells of GaSb(100) on 3 of BaZnOS(010), with [010] along [001], in 71.9 Å² and 136 atoms; the film is strained by −0.2% and −3.5% in the plane and +1.9% along its normal", "values": {"valence_offset_eV": 2.87, "conduction_offset_eV": 0.1, "work_of_separation_J_per_m2": 0.53, "shortest_distance_across_A": 2.42, "interface_dipole_eV": 0.87, "alignment": "between types I and II, as the two conduction edges are nearly level"}, "standard_errors": {}, "definitions": {"valence_offset_eV": "The film's valence edge less the substrate's.", "conduction_offset_eV": "The film's conduction edge less the substrate's.", "work_of_separation_J_per_m2": "The energy to part the interface into two relaxed slabs, with the film still strained.", "shortest_distance_across_A": "The shortest distance between an atom of the substrate and one of the film.", "interface_dipole_eV": "How far joining raises the film's levels against the substrate's, from where a common vacuum level puts them."}, "search": ["the learned potential PET-MAD, with D3's dispersion, relaxed 32 placings of 2 pairs of endings, and has a work of separation of 0.53 J/m² for this one", "BaZnOS ends, before relaxing and in one cell of its face, in S, BaZn at 1.2 Å, O₂ at 2.5 Å", "GaSb(100) is made neutral by a partly filled outer plane, and ends, before relaxing and in 2 cells of its face, in Ga, Sb₂ at 1.5 Å"], "other_endings": ["in the same DFT with GaSb ending in Sb, Ga₂ at 1.5 Å, which ranks 0.30 J/m² behind: valence offset +1.98 eV, conduction offset −0.79 eV, dipole +0.23 eV and work of separation 0.50 J/m², with a bare ionisation energy of 4.51 eV for GaSb and Ga–S nearest across (its joined cell's furthest atom, of Sb, moved 1.63 Å; less sure, for next to no gap in the joined cell, states deep in a bare slab's gap, a rearranged joined cell and a rearranged bare slab)"], "bonding": "shortest distance across 2.42 Å (Ga–S, the film's atom first); contacts within 1.17 times their covalent radii and 0.7 Å of both atoms' shortest: Ga–S 2.8 per nm² at 2.42 Å, Sb–Ba 5.6 per nm² at 3.96–4.05 Å", "structure": {"cell_A": [[0.0, 6.094, 0.0], [-11.796, 0.0, 0.0], [0.0, 0.0, 56.0]], "symbols": "S Ba Zn O O Zn Ba S S Ba Zn O O Zn Ba S S Ba Zn O O Zn Ba S S Ba Zn O O Zn Ba S S Ba Zn O O Zn Ba S S Ba Zn O O Zn Ba S S Ba Zn O O Zn Ba S S Ba Zn O O Zn Ba S S Ba Zn O O Zn Ba S Ga Sb Sb Ga Ga Sb Sb Ga Ga Sb Sb Ga Ga Sb Sb Ga Ga Sb Sb Ga Ga Sb Sb Ga Ga Sb Sb Ga Ga Sb Sb Ga Ga Sb Sb Ga Ga Sb Sb Ga Ga Sb Sb Ga Ga Sb Sb Ga Ga Sb Sb Ga Ga Sb Sb Ga Ga Sb Sb Ga Ga Sb Sb Ga", "substrate_atoms": 72, "positions_from_the_learned_potential_A": [[-5.9, 1.52, 6.74], [-5.9, 4.57, 7.91], [-7.87, 1.52, 7.91], [-7.87, 3.07, 9.2], [-7.87, 6.06, 9.19], [-3.93, 4.57, 10.49], [-5.89, 1.53, 10.54], [-5.9, 4.57, 11.68], [-7.86, 1.52, 13.14], [-7.86, 4.57, 14.25], [-5.9, 1.52, 14.36], [-5.9, 3.05, 15.62], [-5.9, 0.0, 15.62], [-5.9, 4.57, 16.88], [-3.93, 1.52, 16.99], [-7.86, 4.57, 18.1], [-5.91, 1.55, 19.57], [-5.89, 4.63, 20.64], [-7.87, 1.53, 20.81], [-7.79, 3.03, 22.11], [-7.94, 0.03, 22.11], [-3.84, 4.65, 23.22], [-5.87, 1.73, 23.45], [-5.84, 4.87, 24.37], [-1.97, 1.52, 6.74], [-1.96, 4.57, 7.91], [-3.93, 1.52, 7.91], [-3.94, 3.07, 9.2], [-3.93, 6.06, 9.19], [-0.0, 4.57, 10.49], [-1.96, 1.53, 10.54], [-1.97, 4.57, 11.68], [-3.93, 1.52, 13.14], [-3.93, 4.57, 14.25], [-1.97, 1.52, 14.36], [-1.97, 3.05, 15.62], [-1.97, 0.0, 15.62], [-1.97, 4.57, 16.88], [-0.0, 1.52, 16.99], [-3.93, 4.57, 18.1], [-1.96, 1.52, 19.53], [-1.97, 4.57, 20.61], [-3.92, 1.57, 20.75], [-3.99, 3.06, 22.06], [-3.88, 0.08, 22.01], [-0.1, 4.47, 23.23], [-1.97, 1.5, 23.49], [-1.97, 4.55, 24.46], [-9.83, 1.52, 6.74], [-9.83, 4.57, 7.91], [-0.0, 1.52, 7.91], [-0.0, 3.07, 9.2], [-0.0, 6.06, 9.19], [-7.86, 4.57, 10.49], [-9.83, 1.53, 10.54], [-9.83, 4.57, 11.68], [-11.8, 1.52, 13.14], [-11.8, 4.57, 14.25], [-9.83, 1.52, 14.36], [-9.83, 3.05, 15.62], [-9.83, 0.0, 15.62], [-9.83, 4.57, 16.88], [-7.86, 1.52, 16.99], [-11.8, 4.57, 18.1], [-9.82, 1.49, 19.57], [-9.84, 4.51, 20.64], [-0.01, 1.47, 20.76], [-0.03, 2.94, 22.03], [-11.76, 6.06, 22.05], [-7.87, 4.58, 23.31], [-9.86, 1.33, 23.46], [-9.89, 4.29, 24.38], [-7.86, 1.53, 49.26], [-0.22, 5.86, 49.14], [-9.59, 3.31, 49.14], [-7.86, 4.58, 47.51], [-10.81, 1.54, 47.51], [-0.5, 3.05, 45.91], [-9.32, 0.02, 45.91], [-1.96, 1.54, 44.36], [-10.8, 4.58, 44.36], [-0.48, 0.01, 42.8], [-9.33, 3.06, 42.8], [-1.96, 4.58, 41.25], [-10.8, 1.54, 41.25], [-0.48, 3.06, 39.69], [-9.33, 0.01, 39.69], [-7.86, 1.54, 38.13], [-10.8, 4.58, 38.13], [-0.48, 0.01, 36.58], [-9.33, 3.06, 36.58], [-1.96, 4.58, 35.02], [-10.8, 1.54, 35.02], [-0.48, 3.06, 33.46], [-9.33, 0.01, 33.46], [-7.86, 1.54, 31.91], [-10.8, 4.58, 31.91], [-0.5, 6.06, 30.35], [-9.32, 3.1, 30.38], [-7.85, 4.59, 28.72], [-10.81, 1.56, 28.88], [-0.63, 2.77, 27.16], [-9.09, 0.38, 27.25], [-10.6, 4.51, 26.65], [-1.96, 1.53, 49.26], [-6.12, 5.86, 49.14], [-3.69, 3.31, 49.14], [-1.96, 4.58, 47.51], [-4.91, 1.54, 47.51], [-6.4, 3.05, 45.91], [-3.42, 0.02, 45.91], [-7.86, 1.54, 44.36], [-4.91, 4.58, 44.36], [-6.38, 0.01, 42.8], [-3.43, 3.06, 42.8], [-7.86, 4.58, 41.25], [-4.91, 1.54, 41.25], [-6.38, 3.06, 39.69], [-3.43, 0.01, 39.69], [-1.96, 1.54, 38.13], [-4.91, 4.58, 38.13], [-6.38, 0.01, 36.58], [-3.43, 3.06, 36.58], [-7.86, 4.58, 35.02], [-4.91, 1.54, 35.02], [-6.38, 3.06, 33.46], [-3.43, 0.01, 33.46], [-1.96, 1.54, 31.91], [-4.91, 4.58, 31.91], [-6.38, 6.06, 30.38], [-3.41, 3.11, 30.35], [-1.96, 4.59, 28.65], [-4.89, 1.52, 28.88], [-6.62, 2.69, 27.26], [-3.29, 0.3, 27.15], [-5.11, 4.64, 26.64]], "relaxed_positions_A": [[-5.9, 1.52, 6.74], [-5.9, 4.57, 7.91], [-7.87, 1.52, 7.91], [-7.87, 3.07, 9.2], [-7.87, 6.06, 9.19], [-3.93, 4.57, 10.49], [-5.89, 1.53, 10.54], [-5.9, 4.57, 11.68], [-7.86, 1.52, 13.14], [-7.86, 4.57, 14.25], [-5.9, 1.52, 14.36], [-5.9, 3.05, 15.62], [-5.9, 0.0, 15.62], [-5.9, 4.57, 16.88], [-3.93, 1.52, 16.99], [-7.86, 4.57, 18.1], [-5.91, 1.55, 19.56], [-5.89, 4.63, 20.67], [-7.86, 1.53, 20.8], [-7.79, 3.03, 22.09], [-7.94, 0.03, 22.09], [-3.85, 4.66, 23.24], [-5.88, 1.72, 23.46], [-5.86, 4.85, 24.37], [-1.97, 1.52, 6.74], [-1.96, 4.57, 7.91], [-3.93, 1.52, 7.91], [-3.94, 3.07, 9.2], [-3.93, 6.06, 9.19], [-0.0, 4.57, 10.49], [-1.96, 1.53, 10.54], [-1.97, 4.57, 11.68], [-3.93, 1.52, 13.14], [-3.93, 4.57, 14.25], [-1.97, 1.52, 14.36], [-1.97, 3.05, 15.62], [-1.97, 0.0, 15.62], [-1.97, 4.57, 16.88], [0.0, 1.52, 16.99], [-3.93, 4.57, 18.1], [-1.97, 1.52, 19.53], [-1.97, 4.57, 20.64], [-3.92, 1.57, 20.76], [-3.98, 3.07, 22.06], [-3.89, 0.08, 22.0], [-0.08, 4.48, 23.24], [-1.97, 1.52, 23.5], [-1.97, 4.57, 24.46], [-9.83, 1.52, 6.74], [-9.83, 4.57, 7.91], [-0.0, 1.52, 7.91], [-0.0, 3.07, 9.2], [-0.0, 6.06, 9.19], [-7.86, 4.57, 10.49], [-9.83, 1.53, 10.54], [-9.83, 4.57, 11.68], [-11.8, 1.52, 13.14], [-11.8, 4.57, 14.25], [-9.83, 1.52, 14.36], [-9.83, 3.05, 15.62], [-9.83, 0.0, 15.62], [-9.83, 4.57, 16.88], [-7.86, 1.52, 16.99], [-11.8, 4.57, 18.1], [-9.82, 1.49, 19.56], [-9.84, 4.52, 20.67], [-0.01, 1.47, 20.76], [-0.04, 2.96, 22.01], [-11.75, 6.06, 22.05], [-7.86, 4.57, 23.3], [-9.86, 1.34, 23.45], [-9.87, 4.29, 24.37], [-7.86, 1.53, 49.24], [-0.22, 5.85, 49.12], [-9.59, 3.3, 49.12], [-7.86, 4.58, 47.49], [-10.81, 1.53, 47.49], [-0.5, 3.05, 45.89], [-9.32, 0.02, 45.89], [-1.96, 1.53, 44.34], [-10.8, 4.58, 44.34], [-0.48, 0.01, 42.79], [-9.33, 3.05, 42.79], [-1.96, 4.58, 41.23], [-10.8, 1.53, 41.23], [-0.48, 3.05, 39.67], [-9.33, 0.01, 39.67], [-7.86, 1.53, 38.12], [-10.8, 4.58, 38.12], [-0.48, 0.01, 36.56], [-9.33, 3.05, 36.56], [-1.96, 4.58, 35.0], [-10.8, 1.53, 35.0], [-0.48, 3.05, 33.45], [-9.33, 0.01, 33.45], [-7.86, 1.53, 31.89], [-10.8, 4.58, 31.89], [-0.5, 6.05, 30.32], [-9.32, 3.1, 30.36], [-7.86, 4.58, 28.73], [-10.8, 1.55, 28.88], [-0.62, 2.74, 27.11], [-9.1, 0.36, 27.22], [-10.63, 4.51, 26.66], [-1.96, 1.53, 49.24], [-6.12, 5.85, 49.12], [-3.69, 3.3, 49.12], [-1.96, 4.58, 47.49], [-4.91, 1.53, 47.49], [-6.4, 3.05, 45.89], [-3.42, 0.02, 45.89], [-7.86, 1.53, 44.34], [-4.91, 4.58, 44.34], [-6.38, 0.01, 42.79], [-3.43, 3.05, 42.79], [-7.86, 4.58, 41.23], [-4.91, 1.53, 41.23], [-6.38, 3.05, 39.67], [-3.43, 0.01, 39.67], [-1.96, 1.53, 38.12], [-4.91, 4.58, 38.12], [-6.38, 0.01, 36.56], [-3.43, 3.05, 36.56], [-7.86, 4.58, 35.0], [-4.91, 1.53, 35.0], [-6.38, 3.05, 33.45], [-3.43, 0.01, 33.45], [-1.96, 1.53, 31.89], [-4.91, 4.58, 31.89], [-6.39, 6.06, 30.36], [-3.41, 3.1, 30.32], [-1.96, 4.58, 28.63], [-4.91, 1.51, 28.88], [-6.61, 2.69, 27.22], [-3.31, 0.32, 27.11], [-5.09, 4.64, 26.66]], "largest_force_eV_per_A": 0.063}, "notes_on_the_results": {"warnings": ["GaSb's bare levels, and so the dipole, are those of its partly filled plane, and may be far from a real surface's. So may the line-up, where the crystals hardly bond.", "Alone, the slab of GaSb has rearranged, moving an atom of Ga by 1.3 Å, much as in the joined cell. Its bare levels are that slab's, and the work is measured against it."]}, "run_times": ["structure search with the learned potential PET-MAD and D3 (136 atoms): 206 s on 16 vCPUs (AMD EPYC).", "r²SCAN+rVV10 potentials and edges of a bulk crystal in our DFT code, 2 runs (2 to 8 atoms): 4 to 7 s each on 16 vCPUs (AMD EPYC, Intel Xeon).", "HSE06 band edges of a bulk crystal in our DFT code, 2 runs (2 to 8 atoms): 8 to 10 s each on 16 vCPUs (AMD EPYC).", "r²SCAN+rVV10 relaxation of a slab in our DFT code, 5 runs (64 to 136 atoms): 77 to 602 s each on 16 vCPUs (AMD EPYC).", "r²SCAN+rVV10 single point of a slab in our DFT code, 5 runs (64 to 136 atoms): 44 to 169 s each on 16 vCPUs (AMD EPYC)."]}